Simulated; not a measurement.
{"material": "Pnma Sb₂Se₃(101) on R-3m RbHoO₂(10-14)", "family": "junctions of semiconductors and insulators", "design": {"substrate": "RbHoO2", "film": "Sb2Se3", "fit": 1}, "method": "One abrupt interface between two stoichiometric slabs in vacuum, at 0 K, with the film strained to the substrate. Indices are on the axes of each space group's standard setting. Each crystal was relaxed beforehand in r²SCAN+rVV10 in VASP. The learned potential PET-MAD ranked its faces and endings, and with D3 chose the arrangement, and but for magnetic metals and some other magnets set the film's thinning and inner displacements and each slab's far face, which DFT holds as they are. r²SCAN+rVV10 in our DFT code (PAW, 480 eV, dipole correction) relaxed up to 6 Å on each side of the interface, and the same atoms of each slab alone, for up to three pairs of endings. The values are those of the pair with the highest work of separation less the cost of its two cuts, which is the potential's less what the bare slabs gain in DFT. Band edges are those of the unstrained bulk crystals in HSE06, plus any spin–orbit shift from r²SCAN in VASP, lined up by the atoms' potentials in each slab's middle, and followed to the interface along any field there.", "check_against_measurements": {"summary": "The valence offsets were compared with published measurements on 103 pairs, whatever face was measured, and the conduction offsets on 40, many of them derived from measured gaps. They were 0.91 and 0.93 eV off (root mean square). Half of the valence offsets were within 0.38 eV, but 19 missed by over 1 eV, and the worst by 3.9 eV. Sorted afterwards, those with a face that is said to be made neutral by a partly filled plane, or with a warning of a field, did no better than predicting no change, and those with a gap of over 6 eV were about 1.2 eV off. The work and the dipole are unchecked. About a fifth of the library was added after this comparison: most of its magnets, ordered alloys and semimetals, every crystal of over 24 atoms, and those with Pr, Nd or a noble gas.", "properties": {"valence offset": {"bar": "missed, with a mean error in a change of 0.92 eV, against a bar of 0.35 and 1.76 for predicting no change", "least_change_taken_as_resolved": "0.95 eV"}, "conduction offset": {"bar": "missed, with a mean error in a change of 0.70 eV, against a bar of 0.35 and 1.42 for predicting no change", "least_change_taken_as_resolved": "0.95 eV"}}}, "known_limit": "Where our DFT code holds a lanthanide's 4f shell in the core, it uses pslibrary's PAW files with an added f projector. That projector was set by agreement with VASP, so a repeat in VASP isn't wholly independent.", "warnings": ["The 4f electrons of Ho are held in the core, as for a trivalent atom, by pslibrary's PAW files with an added f projector that was set by agreement with VASP.", "Nothing tests how far the two crystals would react in time, or whether this interface could be grown. Other faces, endings or oxygen contents can give very different values."], "caution": "Some of these results are doubtful; see the notes after them.", "substrate": {"formula": "RbHoO2", "space_group": "R-3m", "lattice_lengths_A": [3.446, 3.446, 19.424], "face": "(10-14)", "cells_in_the_ending": 1, "outer_planes_before_relaxing": "RbHoO, O at 0.5 Å, RbHoO at 2.7 Å", "on_the_relaxed_bare_face": "each element's outermost atom lies at a depth of 0.0 Å for Rb, 0.2 Å for O and 0.5 Å for Ho", "hse06_gap_eV": 5.06, "r2scan_rvv10_gap_without_spin_orbit_coupling_eV": 4.07, "spin_orbit_coupling_included": true, "bare_ionisation_energy_eV": 4.71, "bare_electron_affinity_eV": -0.35}, "film": {"formula": "Sb2Se3", "space_group": "Pnma", "lattice_lengths_A": [11.993, 3.991, 11.636], "face": "(101)", "cells_in_the_ending": 1, "outer_planes_before_relaxing": "Se, Se at 1.4 Å, Sb at 1.8 Å, SbSe at 2.2 Å", "on_the_relaxed_bare_face": "each element's outermost atom lies at a depth of 0.0 Å for Se and 1.7 Å for Sb", "note": "The lattice lengths are the unstrained crystal's, and the bare levels the strained film's.", "hse06_gap_eV": 1.34, "r2scan_rvv10_gap_without_spin_orbit_coupling_eV": 1.12, "spin_orbit_coupling_included": true, "bare_ionisation_energy_eV": 5.79, "bare_electron_affinity_eV": 4.45}, "fit": "2 cells of Sb₂Se₃(101) on 5 of RbHoO₂(10-14), with [010] along [20-2-1], in 130.9 Å² and 280 atoms; the film is strained by +3.1% and −4.8% in the plane and +1.7% along its normal", "values": {"valence_offset_eV": -0.08, "conduction_offset_eV": -3.8, "work_of_separation_J_per_m2": 0.25, "shortest_distance_across_A": 2.83, "interface_dipole_eV": 1.01, "alignment": "between types I and II, as the two valence edges are nearly level"}, "standard_errors": {}, "definitions": {"valence_offset_eV": "The film's valence edge less the substrate's.", "conduction_offset_eV": "The film's conduction edge less the substrate's.", "work_of_separation_J_per_m2": "The energy to part the interface into two relaxed slabs, with the film still strained.", "shortest_distance_across_A": "The shortest distance between an atom of the substrate and one of the film.", "interface_dipole_eV": "How far joining raises the film's levels against the substrate's, from where a common vacuum level puts them."}, "search": ["the learned potential PET-MAD, with D3's dispersion, relaxed 32 placings, and has a work of separation of 0.41 J/m² for this one", "RbHoO₂ ends, before relaxing and in one cell of its face, in RbHoO, O at 0.5 Å, RbHoO at 2.7 Å", "Sb₂Se₃ ends, before relaxing and in one cell of its face, in Se, Se at 1.4 Å, Sb at 1.8 Å, SbSe at 2.2 Å", "the potential has no spin, and was given Y in place of Ho"], "other_endings": [], "bonding": "shortest distance across 2.83 Å (Se–O, the film's atom first); contacts within 1.17 times their covalent radii and 0.7 Å of both atoms' shortest: Se–Rb 3.8 per nm² at 3.32–3.89 Å, Se–Ho 2.3 per nm² at 3.38–3.54 Å, Sb–Rb 0.8 per nm² at 4.15 Å", "structure": {"cell_A": [[0.0, 7.599, 0.0], [-17.228, 0.0, 0.0], [0.0, 0.0, 60.48]], "symbols": "O Rb Ho O O Rb Ho O O Rb Ho O O Rb Ho O O Rb Ho O O Rb Ho O O Rb Ho O O Rb Ho O O Rb Ho O O Rb Ho O O Rb Ho O O Rb Ho O O Rb Ho O O Rb Ho O O Rb Ho O O Rb Ho O O Rb Ho O O Rb Ho O O Rb Ho O O Rb Ho O O Rb Ho O O Rb Ho O O Rb Ho O O Rb Ho O O Rb Ho O O Rb Ho O O Rb Ho O O Rb Ho O O Rb Ho O O Rb Ho O O Rb Ho O O Rb Ho O O Rb Ho O O Rb Ho O O Rb Ho O O Rb Ho O O Rb Ho O O Rb Ho O O Rb Ho O O Rb Ho O Se Se Sb Se Sb Sb Se Sb Se Se Se Se Sb Se Sb Sb Se Sb Se Se Se Se Sb Se Sb Sb Se Sb Se Se Se Se Sb Se Sb Sb Se Sb Se Se Se Se Sb Se Sb Sb Se Sb Se Se Se Se Sb Se Sb Sb Se Sb Se Se Se Se Sb Se Sb Sb Se Sb Se Se Se Se Sb Se Sb Sb Se Sb Se Se Se Se Sb Se Sb Sb Se Sb Se Se Se Se Sb Se Sb Sb Se Sb Se Se Se Se Sb Se Sb Sb Se Sb Se Se Se Se Sb Se Sb Sb Se Sb Se Se", "substrate_atoms": 160, "positions_from_the_learned_potential_A": [[-10.34, 6.56, 7.16], [-12.05, 4.19, 6.86], [-12.06, 0.35, 7.42], [-10.34, 1.92, 7.53], [-12.06, 0.53, 9.6], [-10.33, 5.76, 9.81], [-10.34, 2.07, 9.81], [-12.06, 3.53, 10.09], [-10.34, 2.1, 12.15], [-12.06, 7.39, 12.4], [-12.06, 3.59, 12.4], [-10.34, 5.08, 12.65], [-12.06, 3.66, 14.69], [-10.34, 1.35, 14.94], [-10.34, 5.15, 14.94], [-12.06, 6.64, 15.2], [-10.34, 5.22, 17.23], [-12.06, 2.91, 17.49], [-12.06, 6.71, 17.49], [-10.34, 0.6, 17.74], [-12.06, 6.78, 19.78], [-10.34, 4.48, 20.03], [-10.34, 0.68, 20.03], [-12.06, 2.17, 20.28], [-10.34, 0.72, 22.3], [-12.06, 6.1, 22.73], [-12.06, 2.16, 22.65], [-10.38, 3.71, 22.83], [-12.07, 2.28, 24.92], [-13.75, 7.58, 26.01], [-13.78, 3.85, 25.07], [-12.07, 5.25, 25.35], [-6.89, 6.56, 7.16], [-8.61, 4.19, 6.86], [-8.62, 0.35, 7.42], [-6.89, 1.92, 7.53], [-8.62, 0.53, 9.6], [-6.89, 5.76, 9.81], [-6.89, 2.07, 9.81], [-8.62, 3.53, 10.09], [-6.89, 2.1, 12.15], [-8.61, 7.39, 12.4], [-8.61, 3.59, 12.4], [-6.89, 5.08, 12.65], [-8.61, 3.66, 14.69], [-6.89, 1.35, 14.94], [-6.89, 5.15, 14.94], [-8.61, 6.64, 15.2], [-6.89, 5.22, 17.23], [-8.61, 2.91, 17.49], [-8.61, 6.71, 17.49], [-6.89, 0.6, 17.74], [-8.61, 6.78, 19.78], [-6.89, 4.48, 20.03], [-6.89, 0.68, 20.03], [-8.61, 2.17, 20.28], [-6.89, 0.73, 22.3], [-8.61, 6.09, 22.65], [-8.62, 2.2, 22.61], [-6.89, 3.71, 22.82], [-8.65, 2.3, 24.81], [-10.27, 0.05, 25.69], [-10.33, 3.85, 25.04], [-8.64, 5.23, 25.18], [-3.45, 6.56, 7.16], [-5.16, 4.19, 6.86], [-5.17, 0.35, 7.42], [-3.45, 1.92, 7.53], [-5.17, 0.53, 9.6], [-3.44, 5.76, 9.81], [-3.45, 2.07, 9.81], [-5.17, 3.53, 10.09], [-3.45, 2.1, 12.15], [-5.17, 7.39, 12.4], [-5.17, 3.59, 12.4], [-3.45, 5.08, 12.65], [-5.17, 3.66, 14.69], [-3.45, 1.35, 14.94], [-3.45, 5.15, 14.94], [-5.17, 6.64, 15.2], [-3.45, 5.22, 17.23], [-5.17, 2.91, 17.49], [-5.17, 6.71, 17.49], [-3.45, 0.6, 17.74], [-5.17, 6.78, 19.78], [-3.45, 4.48, 20.03], [-3.45, 0.68, 20.03], [-5.17, 2.17, 20.28], [-3.43, 0.73, 22.31], [-5.17, 6.07, 22.63], [-5.17, 2.2, 22.62], [-3.43, 3.72, 22.83], [-5.15, 2.33, 24.85], [-6.76, 0.07, 25.46], [-6.89, 3.85, 25.06], [-5.19, 5.25, 25.19], [-0.0, 6.56, 7.16], [-1.71, 4.19, 6.86], [-1.72, 0.35, 7.42], [-0.0, 1.92, 7.53], [-1.72, 0.53, 9.6], [-17.22, 5.76, 9.81], [-0.0, 2.07, 9.81], [-1.72, 3.53, 10.09], [-0.0, 2.1, 12.15], [-1.72, 7.39, 12.4], [-1.72, 3.59, 12.4], [-0.0, 5.08, 12.65], [-1.72, 3.66, 14.69], [-0.0, 1.35, 14.94], [-0.0, 5.15, 14.94], [-1.72, 6.64, 15.2], [-0.0, 5.22, 17.23], [-1.72, 2.91, 17.49], [-1.72, 6.71, 17.49], [-0.0, 0.6, 17.74], [-1.72, 6.78, 19.78], [-0.0, 4.48, 20.03], [-0.0, 0.68, 20.03], [-1.72, 2.17, 20.28], [-17.22, 0.73, 22.32], [-1.72, 6.07, 22.64], [-1.72, 2.2, 22.64], [-17.2, 3.72, 22.87], [-1.72, 2.33, 24.88], [-3.35, 0.02, 25.54], [-3.46, 3.87, 25.07], [-1.72, 5.27, 25.22], [-13.79, 6.56, 7.16], [-15.5, 4.19, 6.86], [-15.51, 0.35, 7.42], [-13.78, 1.92, 7.53], [-15.51, 0.53, 9.6], [-13.78, 5.76, 9.81], [-13.78, 2.07, 9.81], [-15.51, 3.53, 10.09], [-13.78, 2.1, 12.15], [-15.5, 7.39, 12.4], [-15.5, 3.59, 12.4], [-13.78, 5.08, 12.65], [-15.5, 3.66, 14.69], [-13.78, 1.35, 14.94], [-13.78, 5.15, 14.94], [-15.5, 6.64, 15.2], [-13.78, 5.22, 17.23], [-15.5, 2.91, 17.49], [-15.5, 6.71, 17.49], [-13.78, 0.6, 17.74], [-15.5, 6.78, 19.78], [-13.78, 4.48, 20.03], [-13.78, 0.68, 20.03], [-15.5, 2.17, 20.28], [-13.79, 0.72, 22.3], [-15.49, 6.09, 22.71], [-15.51, 2.18, 22.66], [-13.79, 3.71, 22.87], [-15.5, 2.3, 24.94], [-17.21, 0.05, 25.45], [-0.01, 3.87, 25.12], [-15.48, 5.26, 25.37], [-1.46, 0.4, 53.62], [-4.62, 6.1, 52.33], [-1.99, 6.1, 51.91], [-8.23, 6.1, 51.81], [-9.98, 0.41, 51.34], [-5.41, 0.4, 50.45], [-12.6, 6.1, 50.39], [-14.77, 0.4, 49.76], [-3.04, 0.39, 49.43], [-16.66, 6.1, 49.04], [-9.68, 0.41, 48.73], [-6.1, 6.1, 48.23], [-11.64, 6.11, 48.0], [-13.82, 0.41, 47.35], [-3.66, 6.11, 47.34], [-16.27, 6.1, 46.38], [-0.89, 0.4, 46.19], [-7.0, 0.39, 45.8], [-4.35, 0.38, 45.43], [-10.32, 0.4, 45.33], [-7.19, 6.09, 43.97], [-13.16, 6.1, 43.85], [-10.51, 6.11, 43.49], [-16.63, 6.09, 43.09], [-1.26, 0.39, 42.9], [-13.87, 0.38, 41.95], [-3.72, 6.08, 41.93], [-5.89, 0.38, 41.29], [-11.42, 0.39, 41.04], [-7.79, 6.09, 40.53], [-0.86, 0.4, 40.25], [-14.46, 6.1, 39.77], [-2.77, 6.11, 39.51], [-4.94, 0.41, 38.86], [-12.01, 6.11, 38.85], [-7.39, 6.1, 37.9], [-9.24, 0.4, 37.7], [-15.35, 0.39, 37.31], [-12.71, 0.38, 36.94], [-1.44, 0.4, 36.84], [-15.55, 6.09, 35.48], [-4.28, 6.1, 35.36], [-1.64, 6.11, 35.0], [-7.76, 6.09, 34.6], [-9.61, 0.39, 34.41], [-4.99, 0.38, 33.46], [-12.35, 6.0, 33.24], [-14.41, 0.29, 32.59], [-2.64, 0.39, 32.36], [-16.41, 5.99, 31.73], [-9.47, 0.33, 31.71], [-5.74, 6.09, 31.43], [-11.3, 6.0, 30.88], [-13.41, 0.31, 30.17], [-3.43, 6.14, 30.23], [-16.06, 5.96, 29.15], [-0.63, 0.29, 28.8], [-7.1, 0.42, 29.53], [-4.58, 0.43, 28.54], [-8.18, 6.13, 28.07], [-1.46, 4.2, 53.62], [-4.62, 2.3, 52.33], [-1.99, 2.3, 51.91], [-8.23, 2.3, 51.81], [-9.98, 4.2, 51.34], [-5.41, 4.2, 50.45], [-12.6, 2.3, 50.39], [-14.77, 4.2, 49.76], [-3.04, 4.19, 49.43], [-16.66, 2.3, 49.04], [-9.68, 4.2, 48.73], [-6.1, 2.3, 48.23], [-11.64, 2.31, 48.0], [-13.82, 4.21, 47.35], [-3.66, 2.31, 47.34], [-16.27, 2.3, 46.38], [-0.89, 4.2, 46.19], [-7.0, 4.19, 45.8], [-4.35, 4.18, 45.43], [-10.32, 4.2, 45.33], [-7.19, 2.29, 43.97], [-13.16, 2.3, 43.85], [-10.51, 2.31, 43.49], [-16.63, 2.29, 43.09], [-1.26, 4.19, 42.9], [-13.87, 4.18, 41.95], [-3.72, 2.28, 41.93], [-5.89, 4.18, 41.29], [-11.42, 4.19, 41.04], [-7.79, 2.29, 40.53], [-0.86, 4.2, 40.25], [-14.46, 2.3, 39.77], [-2.77, 2.31, 39.51], [-4.94, 4.21, 38.86], [-12.01, 2.31, 38.85], [-7.39, 2.3, 37.9], [-9.24, 4.2, 37.7], [-15.35, 4.19, 37.31], [-12.71, 4.18, 36.94], [-1.44, 4.2, 36.84], [-15.55, 2.29, 35.48], [-4.28, 2.3, 35.36], [-1.64, 2.31, 35.0], [-7.76, 2.29, 34.6], [-9.61, 4.19, 34.41], [-4.99, 4.18, 33.46], [-12.37, 2.21, 33.24], [-14.48, 4.11, 32.57], [-2.63, 4.21, 32.35], [-16.41, 2.21, 31.78], [-9.43, 4.11, 31.71], [-5.7, 2.32, 31.46], [-11.36, 2.22, 30.87], [-13.48, 4.11, 30.16], [-3.41, 2.35, 30.25], [-16.02, 2.16, 29.22], [-0.53, 4.04, 28.55], [-6.99, 4.19, 29.39], [-4.44, 4.2, 28.41], [-8.05, 2.34, 27.86]], "relaxed_positions_A": [[-10.34, 6.56, 7.16], [-12.05, 4.19, 6.86], [-12.06, 0.35, 7.42], [-10.34, 1.92, 7.53], [-12.06, 0.53, 9.6], [-10.33, 5.76, 9.81], [-10.34, 2.07, 9.81], [-12.06, 3.53, 10.09], [-10.34, 2.1, 12.15], [-12.06, 7.39, 12.4], [-12.06, 3.59, 12.4], [-10.34, 5.08, 12.65], [-12.06, 3.66, 14.69], [-10.34, 1.35, 14.94], [-10.34, 5.15, 14.94], [-12.06, 6.64, 15.2], [-10.34, 5.22, 17.23], [-12.06, 2.91, 17.49], [-12.06, 6.71, 17.49], [-10.34, 0.6, 17.74], [-12.06, 6.78, 19.78], [-10.34, 4.48, 20.03], [-10.34, 0.68, 20.03], [-12.06, 2.17, 20.28], [-10.35, 0.75, 22.32], [-12.06, 6.11, 22.62], [-12.07, 2.18, 22.59], [-10.36, 3.72, 22.81], [-12.08, 2.32, 24.87], [-13.76, 7.64, 25.67], [-13.78, 3.85, 25.0], [-12.07, 5.25, 25.25], [-6.89, 6.56, 7.16], [-8.61, 4.19, 6.86], [-8.62, 0.35, 7.42], [-6.89, 1.92, 7.53], [-8.62, 0.53, 9.6], [-6.89, 5.76, 9.81], [-6.89, 2.07, 9.81], [-8.62, 3.53, 10.09], [-6.89, 2.1, 12.15], [-8.61, 7.39, 12.4], [-8.61, 3.59, 12.4], [-6.89, 5.08, 12.65], [-8.61, 3.66, 14.69], [-6.89, 1.35, 14.94], [-6.89, 5.15, 14.94], [-8.61, 6.64, 15.2], [-6.89, 5.22, 17.23], [-8.61, 2.91, 17.49], [-8.61, 6.71, 17.49], [-6.89, 0.6, 17.74], [-8.61, 6.78, 19.78], [-6.89, 4.48, 20.03], [-6.89, 0.68, 20.03], [-8.61, 2.17, 20.28], [-6.89, 0.75, 22.32], [-8.62, 6.1, 22.59], [-8.62, 2.2, 22.56], [-6.89, 3.72, 22.81], [-8.65, 2.33, 24.79], [-10.3, 0.07, 25.51], [-10.36, 3.85, 24.96], [-8.63, 5.22, 25.21], [-3.45, 6.56, 7.16], [-5.16, 4.19, 6.86], [-5.17, 0.35, 7.42], [-3.45, 1.92, 7.53], [-5.17, 0.53, 9.6], [-3.44, 5.76, 9.81], [-3.45, 2.07, 9.81], [-5.17, 3.53, 10.09], [-3.45, 2.1, 12.15], [-5.17, 7.39, 12.4], [-5.17, 3.59, 12.4], [-3.45, 5.08, 12.65], [-5.17, 3.66, 14.69], [-3.45, 1.35, 14.94], [-3.45, 5.15, 14.94], [-5.17, 6.64, 15.2], [-3.45, 5.22, 17.23], [-5.17, 2.91, 17.49], [-5.17, 6.71, 17.49], [-3.45, 0.6, 17.74], [-5.17, 6.78, 19.78], [-3.45, 4.48, 20.03], [-3.45, 0.68, 20.03], [-5.17, 2.17, 20.28], [-3.44, 0.76, 22.32], [-5.16, 6.08, 22.56], [-5.16, 2.21, 22.57], [-3.44, 3.73, 22.81], [-5.16, 2.35, 24.81], [-6.77, 0.09, 25.28], [-6.88, 3.85, 24.97], [-5.18, 5.25, 25.18], [-0.0, 6.56, 7.16], [-1.71, 4.19, 6.86], [-1.72, 0.35, 7.42], [-0.0, 1.92, 7.53], [-1.72, 0.53, 9.6], [-17.22, 5.76, 9.81], [-0.0, 2.07, 9.81], [-1.72, 3.53, 10.09], [0.0, 2.1, 12.15], [-1.72, 7.39, 12.4], [-1.72, 3.59, 12.4], [0.0, 5.08, 12.65], [-1.72, 3.66, 14.69], [0.0, 1.35, 14.94], [0.0, 5.15, 14.94], [-1.72, 6.64, 15.2], [0.0, 5.22, 17.23], [-1.72, 2.91, 17.49], [-1.72, 6.71, 17.49], [0.0, 0.6, 17.74], [-1.72, 6.78, 19.78], [0.0, 4.48, 20.03], [0.0, 0.68, 20.03], [-1.72, 2.17, 20.28], [-17.23, 0.75, 22.33], [-1.72, 6.08, 22.57], [-1.72, 2.21, 22.58], [-17.21, 3.74, 22.86], [-1.72, 2.35, 24.85], [-3.37, 0.05, 25.37], [-3.45, 3.87, 24.97], [-1.72, 5.26, 25.21], [-13.79, 6.56, 7.16], [-15.5, 4.19, 6.86], [-15.51, 0.35, 7.42], [-13.78, 1.92, 7.53], [-15.51, 0.53, 9.6], [-13.78, 5.76, 9.81], [-13.78, 2.07, 9.81], [-15.51, 3.53, 10.09], [-13.78, 2.1, 12.15], [-15.5, 7.39, 12.4], [-15.5, 3.59, 12.4], [-13.78, 5.08, 12.65], [-15.5, 3.66, 14.69], [-13.78, 1.35, 14.94], [-13.78, 5.15, 14.94], [-15.5, 6.64, 15.2], [-13.78, 5.22, 17.23], [-15.5, 2.91, 17.49], [-15.5, 6.71, 17.49], [-13.78, 0.6, 17.74], [-15.5, 6.78, 19.78], [-13.78, 4.48, 20.03], [-13.78, 0.68, 20.03], [-15.5, 2.17, 20.28], [-13.79, 0.75, 22.32], [-15.49, 6.1, 22.64], [-15.51, 2.2, 22.6], [-13.8, 3.73, 22.85], [-15.5, 2.33, 24.89], [-17.22, 0.07, 25.3], [-0.02, 3.86, 25.03], [-15.5, 5.24, 25.44], [-1.43, 0.37, 53.58], [-4.59, 6.07, 52.29], [-1.96, 6.07, 51.87], [-8.2, 6.08, 51.77], [-9.95, 0.38, 51.3], [-5.38, 0.37, 50.41], [-12.57, 6.07, 50.35], [-14.74, 0.38, 49.72], [-3.01, 0.37, 49.39], [-16.63, 6.08, 49.0], [-9.65, 0.38, 48.69], [-6.07, 6.07, 48.19], [-11.6, 6.08, 47.96], [-13.79, 0.38, 47.31], [-3.63, 6.08, 47.3], [-16.24, 6.07, 46.35], [-0.86, 0.37, 46.15], [-6.97, 0.37, 45.76], [-4.32, 0.36, 45.39], [-10.29, 0.38, 45.29], [-7.16, 6.07, 43.93], [-13.13, 6.08, 43.81], [-10.48, 6.08, 43.45], [-16.6, 6.06, 43.05], [-1.23, 0.36, 42.86], [-13.83, 0.35, 41.91], [-3.69, 6.05, 41.89], [-5.86, 0.35, 41.25], [-11.39, 0.37, 41.0], [-7.76, 6.06, 40.49], [-0.83, 0.38, 40.21], [-14.42, 6.07, 39.73], [-2.74, 6.08, 39.47], [-4.91, 0.38, 38.83], [-11.98, 6.08, 38.81], [-7.36, 6.07, 37.86], [-9.21, 0.37, 37.66], [-15.32, 0.37, 37.27], [-12.68, 0.36, 36.9], [-1.41, 0.38, 36.8], [-15.52, 6.07, 35.44], [-4.25, 6.08, 35.32], [-1.61, 6.08, 34.96], [-7.73, 6.06, 34.56], [-9.58, 0.36, 34.37], [-4.96, 0.35, 33.42], [-12.32, 5.99, 33.22], [-14.39, 0.28, 32.51], [-2.61, 0.38, 32.36], [-16.35, 5.99, 31.55], [-9.39, 0.32, 31.71], [-5.74, 6.07, 31.42], [-11.22, 6.0, 30.88], [-13.34, 0.3, 30.14], [-3.45, 6.12, 30.21], [-16.08, 5.92, 28.88], [-0.65, 0.25, 28.7], [-7.13, 0.4, 29.4], [-4.58, 0.4, 28.48], [-8.11, 6.09, 27.85], [-1.43, 4.17, 53.58], [-4.59, 2.27, 52.29], [-1.96, 2.27, 51.87], [-8.2, 2.28, 51.77], [-9.95, 4.18, 51.3], [-5.38, 4.17, 50.41], [-12.57, 2.27, 50.35], [-14.74, 4.18, 49.72], [-3.01, 4.17, 49.39], [-16.63, 2.28, 49.0], [-9.65, 4.18, 48.69], [-6.07, 2.27, 48.19], [-11.6, 2.28, 47.96], [-13.79, 4.18, 47.31], [-3.63, 2.28, 47.3], [-16.24, 2.27, 46.35], [-0.86, 4.17, 46.15], [-6.97, 4.17, 45.76], [-4.32, 4.16, 45.39], [-10.29, 4.18, 45.29], [-7.16, 2.27, 43.93], [-13.13, 2.28, 43.81], [-10.48, 2.28, 43.45], [-16.6, 2.26, 43.05], [-1.23, 4.16, 42.86], [-13.83, 4.15, 41.91], [-3.69, 2.25, 41.89], [-5.86, 4.15, 41.25], [-11.39, 4.17, 41.0], [-7.76, 2.26, 40.49], [-0.83, 4.18, 40.21], [-14.42, 2.27, 39.73], [-2.74, 2.28, 39.47], [-4.91, 4.18, 38.83], [-11.98, 2.28, 38.81], [-7.36, 2.27, 37.86], [-9.21, 4.17, 37.66], [-15.32, 4.17, 37.27], [-12.68, 4.16, 36.9], [-1.41, 4.18, 36.8], [-15.52, 2.27, 35.44], [-4.25, 2.28, 35.32], [-1.61, 2.28, 34.96], [-7.73, 2.26, 34.56], [-9.58, 4.16, 34.37], [-4.96, 4.15, 33.42], [-12.35, 2.21, 33.21], [-14.52, 4.12, 32.46], [-2.6, 4.19, 32.36], [-16.4, 2.19, 31.68], [-9.37, 4.1, 31.72], [-5.72, 2.3, 31.45], [-11.33, 2.21, 30.84], [-13.39, 4.11, 30.12], [-3.5, 2.35, 30.12], [-16.09, 2.14, 29.09], [-0.58, 4.02, 28.43], [-7.05, 4.19, 29.29], [-4.49, 4.21, 28.34], [-8.04, 2.3, 27.74]], "largest_force_eV_per_A": 0.074}, "notes_on_the_results": {"warnings": ["The joined cell has rearranged, moving an atom of Se in Sb₂Se₃ by 1.7 Å, and another search could end elsewhere."]}, "run_times": ["structure search with the learned potential PET-MAD and D3 (280 atoms): 499 s on 16 vCPUs (AMD EPYC).", "r²SCAN+rVV10 potentials and edges of a bulk crystal in our DFT code, 2 runs (4 to 20 atoms): 5 to 27 s each on 16 vCPUs (AMD EPYC).", "HSE06 band edges of a bulk crystal in our DFT code (4 atoms): 18 s on 16 vCPUs (AMD EPYC).", "HSE06 band edges of a bulk crystal in our DFT code (20 atoms): 43 s on 16 vCPUs (AMD EPYC).", "r²SCAN+rVV10 relaxation of a slab in our DFT code (280 atoms): 2,415 s on 60 vCPUs (Intel Xeon).", "r²SCAN+rVV10 single point of a slab in our DFT code (280 atoms): 1,099 s on 60 vCPUs (Intel Xeon).", "r²SCAN+rVV10 relaxation of a slab in our DFT code, 2 runs (120 to 160 atoms): 211 to 333 s each on 16 vCPUs (Intel Xeon).", "r²SCAN+rVV10 single point of a slab in our DFT code, 2 runs (120 to 160 atoms): 250 to 328 s each on 16 vCPUs (Intel Xeon).", "r²SCAN+rVV10 relaxation of a slab in our DFT code, with no result as it stopped with an error, 2 runs: 942 to 1,353 s each on 16 vCPUs (Intel Xeon)."]}